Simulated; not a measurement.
{"formula": "Ru6ZnSi5", "space_group": "Immm", "property": "Bader charges", "method": {"name": "r²SCAN, with Bader's analysis of the density", "program": "our DFT code", "known_error": "In our tests on over 100 crystals, our DFT code's and VASP's mean charges of an element differed by 0.01 e in the median, and by about 0.3 e at most, in perchlorates, where our DFT code's match a calculation with all the electrons."}, "notes": ["Sites are numbered by element in the order of the structure's list, and are given only where an element's atoms differ by 0.05 e or more.", "A Bader charge is not an oxidation state: in a salt it's usually smaller, and in an alloy it also counts how the atoms share the space.", "Our own script averages the atoms' charges, and gives any maximum of the density on a bond between two like atoms of a non-metal or metalloid to those atoms.", "Electrons between the atoms, as in an electride, count as an atom's unless the density has a maximum there."], "structure": {"cell": {"a": 4.122, "b": 5.851, "c": 12.377}, "sites": [["Ru", "4g", 0, 0.2594, 0], ["Ru", "8l", 0, 0.2446, 0.3294], ["Zn", "2b", 0, 0.5, 0.5], ["Si", "2c", 0.5, 0.5, 0], ["Si", "4i", 0, 0, 0.1636], ["Si", "4j", 0.5, 0, 0.3326]], "relaxed_in": "r²SCAN", "starting_structure": "a guess, made by putting other elements into another crystal's structure, and relaxing or resizing it with learned potentials"}, "values": {"mean_charges_e": {"Ru": -0.75, "Zn": 0.53, "Si": 0.8}, "charges_of_unlike_sites_e": {"Si1": 0.81, "Si2": 0.74, "Si3": 0.85}, "mean_basin_volumes_Å3": {"Ru": 15.3, "Zn": 9.5, "Si": 9.7}}, "ground_state": {"method": "r²SCAN", "program": "our DFT code", "energy_above_hull_meV_per_atom": 0, "magnetic_order": "none"}, "run_times": {"this_property": ["Our DFT code, r²SCAN single point with Bader charges (12 atoms, 576 k-points): 43 s on 4 vCPUs (AMD EPYC)."]}}